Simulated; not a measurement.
{"material": "Fm-3m YH₂(110) on P4/nmm WO₃(001)", "family": "metals on semiconductors and insulators", "design": {"substrate": "WO3", "film": "YH2", "fit": 1}, "method": "One abrupt interface between two stoichiometric slabs in vacuum, at 0 K, with the film strained to the substrate. Indices are on the axes of each space group's standard setting. Each crystal was relaxed beforehand in r²SCAN+rVV10 in VASP. The learned potential PET-MAD ranked its faces and endings, and with D3 chose the arrangement, and but for magnetic metals and some other magnets set the film's thinning and inner displacements and each slab's far face, which DFT holds as they are. r²SCAN+rVV10 in our DFT code (PAW, 480 eV, dipole correction) relaxed up to 6 Å on each side of the interface, and the same atoms of each slab alone, for up to three pairs of endings. The values are those of the pair with the highest work of separation less the cost of its two cuts, which is the potential's less what the bare slabs gain in DFT. Band edges are those of the unstrained bulk crystals in HSE06, plus any spin–orbit shift from r²SCAN in VASP, lined up by the atoms' potentials in each slab's middle, and followed to the interface along any field there.", "check_against_measurements": {"summary": "The barriers were compared with published measurements on 249 pairs, whatever face was measured and with a pair's two barriers related by its measured gap, and were 0.45 eV off for electrons and 0.53 for holes (root mean square), with the largest misses on wide gaps. Their differences between two substrates under one metal beat predicting none, though for electrons only narrowly without the gaps of over 5 eV, but those between two metals on one substrate didn't: they were 0.44 eV off against 0.38, though 70% of those measured at 0.2 eV or more had the right sign. The works were compared with those of 62 pairs, mostly from liquid drops on ceramics or glass and then raised by 28% (the median by which the solid metals' calculated surface energies exceed their liquids' measured surface tensions), and were 0.76 J/m² too high on average, most of all on nitrides, SiC and diamond, and their differences were worse than predicting none (1.04 against 0.54 J/m²). The dipole is unchecked. Where two metals' barriers were calculated to differ by 0.65 eV or more, the measured difference was typically a third of that, so a ranking of metals is the calculation's, and may not hold in real contacts. The 25 electron barriers that were calculated at 0.6 eV or less, with 1.5 eV or more for holes, were 0.5 eV too low on average. About a fifth of the library was added after this comparison: most of its magnets, ordered alloys and semimetals, every crystal of over 24 atoms, and those with Pr, Nd or a noble gas. Eleven electron barriers with those metals, seven of them Cr's, were then 0.77 eV off, or 0.43 without Cr on BN, which was 2.2 eV too low. Three more were stopped unfinished.", "properties": {"electron barrier": {"bar": "missed, with an error in a change of substrate of 0.63 eV, against a bar of 0.40 and 1.31 for predicting no change", "least_change_taken_as_resolved": "0.65 eV"}, "hole barrier": {"bar": "missed, with an error in a change of substrate of 0.80 eV, against a bar of 0.40 and 1.71 for predicting no change", "least_change_taken_as_resolved": "0.8 eV"}}, "failed": {"a barrier's change between two metals on one substrate": "an error of 0.44 eV, against a bar of 0.40 and 0.38 for predicting no change", "work of separation": "an error in a change of 1.04 J/m², against a bar of 0.45 and 0.54 for predicting no change"}}, "known_limit": "An outer plane is only partly filled on WO₃(001) (which keeps O of a plane of O₂). Such a face's bare levels may be far from a real surface's, and so may the line-up where the crystals hardly bond. Against measurements of liquid metals on crystals with a gap, this method's works of separation did worse than predicting no change. They are those of ideal, clean faces, and can be many times the measured ones, above all on diamond, SiC and nitrides.", "warnings": ["Nothing tests whether the two crystals would react, or whether this interface could be grown. Other faces, endings or oxygen contents can give very different values."], "caution": "Some of these results are doubtful; see the notes after them.", "substrate": {"formula": "WO3", "space_group": "P4/nmm", "lattice_lengths_A": [5.302, 5.302, 3.92], "face": "(001)", "cells_in_the_ending": 1, "outer_planes_before_relaxing": "O, WO₄ at 2.0 Å, W at 2.3 Å", "hse06_gap_eV": 1.66, "r2scan_rvv10_gap_without_spin_orbit_coupling_eV": 0.94, "spin_orbit_coupling_included": true, "bare_ionisation_energy_eV": 8.55, "bare_electron_affinity_eV": 6.88}, "film": {"formula": "YH2", "space_group": "Fm-3m", "lattice_lengths_A": [5.192, 5.192, 5.192], "face": "(110)", "cells_in_the_ending": 1, "outer_planes_before_relaxing": "YH₂, YH₂ at 1.8 Å", "note": "The lattice lengths are the unstrained crystal's, and the bare levels the strained film's.", "bare_work_function_eV": 1.77}, "fit": "3 cells of YH₂(110) on 2 of WO₃(001), with [001] along [100], in 56.2 Å² and 159 atoms; the film is strained by +2.1% and −3.7% in the plane and −0.3% along its normal", "values": {"electron_barrier_eV": -0.77, "hole_barrier_eV": 2.43, "work_of_separation_J_per_m2": 2.55, "shortest_distance_across_A": 2.19, "interface_dipole_eV": -4.34}, "standard_errors": {"electron_barrier_eV": 0.77, "hole_barrier_eV": 0.77, "interface_dipole_eV": 0.77}, "definitions": {"electron_barrier_eV": "The substrate's conduction edge less the Fermi level.", "hole_barrier_eV": "The Fermi level less the substrate's valence edge.", "work_of_separation_J_per_m2": "The energy to part the interface into two relaxed slabs, with the film still strained.", "shortest_distance_across_A": "The shortest distance between an atom of the substrate and one of the film.", "interface_dipole_eV": "How far joining raises the film's levels against the substrate's, from where a common vacuum level puts them.", "standard_errors": "Rough allowances for tied endings, a field in a slab, charge in r²SCAN's bands or a semimetal's gap on the k-mesh. They aren't statistical, and leave out the method's own error."}, "search": ["the learned potential PET-MAD, with D3's dispersion, relaxed 32 placings, and has a work of separation of 2.72 J/m² for this one", "WO₃ ends, before relaxing and in one cell of its face, in O, WO₄ at 2.0 Å, W at 2.3 Å", "YH₂ ends, before relaxing and in one cell of its face, in YH₂, YH₂ at 1.8 Å"], "other_endings": [], "bonding": "shortest distance across 2.19 Å (Y–O, the film's atom first); contacts within 1.17 times their covalent radii and 0.7 Å of both atoms' shortest: Y–O 17.8 per nm² at 2.19–2.37 Å", "structure": {"cell_A": [[5.302, 0.0, 0.0], [0.0, 10.605, 0.0], [0.0, 0.0, 50.4]], "symbols": "O W O O O O W O O W O O O O W O O W O O O O W O O W O O O O W O O W O O O O W O O W O O O O W O O W O O O O W O O W O O O O W O O W O O O O W O O W O O O O W O O W O O O O W O O W O O O O W O Y H H Y H H Y H H Y H H Y H H Y H H Y H H Y H H Y H H Y H H Y H H Y H H Y H H Y H H Y H H Y H H Y H H Y H H Y H H Y H H Y H H", "substrate_atoms": 96, "positions_from_the_learned_potential_A": [[5.3, 2.65, 7.54], [0.01, 2.65, 9.22], [3.95, 1.3, 9.5], [1.35, 1.3, 9.5], [1.35, 4.01, 9.49], [3.94, 4.0, 9.49], [2.66, 0.0, 9.91], [5.3, 2.66, 11.55], [2.65, 10.6, 11.63], [0.0, 2.65, 13.3], [3.98, 1.33, 13.56], [1.33, 1.33, 13.56], [1.33, 3.98, 13.56], [3.98, 3.98, 13.56], [2.65, 0.0, 13.81], [0.0, 2.65, 15.47], [2.65, 0.0, 15.57], [0.0, 2.65, 17.22], [3.98, 1.33, 17.48], [1.33, 1.33, 17.48], [1.33, 3.98, 17.48], [3.98, 3.98, 17.48], [2.65, 0.0, 17.73], [0.0, 2.65, 19.39], [2.65, 0.0, 19.49], [0.0, 2.65, 21.14], [3.98, 1.33, 21.4], [1.33, 1.33, 21.4], [1.33, 3.98, 21.4], [3.98, 3.98, 21.4], [2.65, 0.0, 21.65], [0.0, 2.65, 23.31], [2.65, 0.0, 23.41], [0.0, 2.65, 25.06], [3.98, 1.33, 25.32], [1.33, 1.33, 25.32], [1.33, 3.98, 25.32], [3.98, 3.98, 25.32], [2.67, 0.0, 25.39], [5.05, 2.63, 27.11], [2.76, 10.54, 27.4], [5.28, 2.66, 28.79], [4.03, 1.38, 29.52], [1.31, 1.41, 29.06], [1.22, 4.0, 29.04], [3.93, 3.86, 29.47], [2.58, 0.05, 29.2], [2.44, 0.62, 31.38], [5.3, 7.95, 7.54], [0.01, 7.96, 9.22], [3.95, 6.6, 9.5], [1.35, 6.6, 9.5], [1.35, 9.31, 9.49], [3.94, 9.3, 9.49], [2.66, 5.3, 9.91], [5.3, 7.96, 11.55], [2.65, 5.3, 11.63], [0.0, 7.95, 13.3], [3.98, 6.63, 13.56], [1.33, 6.63, 13.56], [1.33, 9.28, 13.56], [3.98, 9.28, 13.56], [2.65, 5.3, 13.81], [0.0, 7.95, 15.47], [2.65, 5.3, 15.57], [0.0, 7.95, 17.22], [3.98, 6.63, 17.48], [1.33, 6.63, 17.48], [1.33, 9.28, 17.48], [3.98, 9.28, 17.48], [2.65, 5.3, 17.73], [0.0, 7.95, 19.39], [2.65, 5.3, 19.49], [0.0, 7.95, 21.14], [3.98, 6.63, 21.4], [1.33, 6.63, 21.4], [1.33, 9.28, 21.4], [3.98, 9.28, 21.4], [2.65, 5.3, 21.65], [0.0, 7.95, 23.31], [2.65, 5.3, 23.41], [0.0, 7.95, 25.06], [3.98, 6.63, 25.32], [1.33, 6.63, 25.32], [1.33, 9.28, 25.32], [3.98, 9.28, 25.32], [2.67, 5.3, 25.39], [5.14, 7.96, 27.43], [2.75, 5.39, 27.4], [5.29, 7.97, 29.13], [3.99, 6.58, 29.74], [1.31, 6.65, 29.41], [1.27, 9.33, 29.4], [3.95, 9.29, 29.75], [2.57, 5.27, 29.2], [2.44, 4.68, 31.38], [3.9, 2.65, 42.52], [5.18, 4.42, 42.86], [2.61, 4.42, 42.86], [1.24, 4.42, 40.92], [2.57, 2.65, 40.87], [5.22, 2.65, 40.87], [3.89, 2.66, 39.03], [5.26, 4.42, 39.05], [2.53, 4.42, 39.05], [1.24, 4.42, 37.22], [2.58, 2.66, 37.22], [5.2, 2.66, 37.22], [3.89, 2.65, 35.27], [0.0, 4.39, 35.41], [2.47, 4.38, 35.41], [1.24, 4.42, 33.4], [2.49, 2.67, 33.37], [5.28, 2.64, 33.54], [3.56, 2.65, 31.39], [5.13, 4.3, 31.77], [3.85, 4.54, 33.75], [3.9, 6.18, 42.52], [5.18, 7.95, 42.86], [2.61, 7.96, 42.86], [1.24, 7.95, 40.92], [2.57, 6.19, 40.87], [5.22, 6.19, 40.87], [3.89, 6.19, 39.03], [5.26, 7.96, 39.05], [2.53, 7.96, 39.05], [1.24, 7.96, 37.22], [2.58, 6.19, 37.22], [5.2, 6.19, 37.22], [3.89, 6.12, 35.4], [5.2, 7.96, 35.44], [2.59, 7.96, 35.44], [1.27, 7.95, 33.65], [2.52, 6.23, 33.66], [0.0, 6.23, 33.62], [3.93, 6.17, 31.94], [0.02, 7.96, 31.65], [2.66, 7.95, 31.97], [3.9, 9.72, 42.52], [5.18, 0.88, 42.86], [2.61, 0.89, 42.86], [1.24, 0.88, 40.92], [2.57, 9.72, 40.87], [5.22, 9.72, 40.87], [3.89, 9.73, 39.03], [5.26, 0.89, 39.05], [2.53, 0.89, 39.05], [1.24, 0.89, 37.22], [2.58, 9.73, 37.22], [5.2, 9.73, 37.22], [3.89, 9.79, 35.4], [5.3, 0.91, 35.4], [2.47, 0.93, 35.43], [1.28, 0.88, 33.42], [2.53, 9.67, 33.66], [0.01, 9.7, 33.63], [3.93, 9.74, 31.94], [5.12, 1.0, 31.84], [3.75, 0.78, 33.77]], "relaxed_positions_A": [[5.3, 2.65, 7.54], [0.01, 2.65, 9.22], [3.95, 1.3, 9.5], [1.35, 1.3, 9.5], [1.35, 4.01, 9.49], [3.94, 4.0, 9.49], [2.66, 0.0, 9.91], [5.3, 2.66, 11.55], [2.65, 10.6, 11.63], [0.0, 2.65, 13.3], [3.98, 1.33, 13.56], [1.33, 1.33, 13.56], [1.33, 3.98, 13.56], [3.98, 3.98, 13.56], [2.65, 0.0, 13.81], [0.0, 2.65, 15.47], [2.65, 0.0, 15.57], [0.0, 2.65, 17.22], [3.98, 1.33, 17.48], [1.33, 1.33, 17.48], [1.33, 3.98, 17.48], [3.98, 3.98, 17.48], [2.65, 0.0, 17.73], [0.0, 2.65, 19.39], [2.65, 0.0, 19.49], [0.0, 2.65, 21.14], [3.98, 1.33, 21.4], [1.33, 1.33, 21.4], [1.33, 3.98, 21.4], [3.98, 3.98, 21.4], [2.65, 0.0, 21.65], [0.0, 2.65, 23.31], [2.65, 0.0, 23.41], [0.0, 2.65, 25.06], [3.98, 1.33, 25.32], [1.33, 1.33, 25.32], [1.33, 3.98, 25.32], [3.98, 3.98, 25.32], [2.66, 0.01, 25.48], [5.14, 2.6, 27.09], [2.71, 10.57, 27.39], [5.27, 2.69, 28.8], [4.1, 1.3, 29.49], [1.41, 1.59, 29.07], [1.02, 4.17, 29.0], [3.75, 3.76, 29.36], [2.55, 0.1, 29.26], [2.44, 0.63, 31.35], [5.3, 7.95, 7.54], [0.01, 7.96, 9.22], [3.95, 6.6, 9.5], [1.35, 6.6, 9.5], [1.35, 9.31, 9.49], [3.94, 9.3, 9.49], [2.66, 5.3, 9.91], [5.3, 7.96, 11.55], [2.65, 5.3, 11.63], [0.0, 7.95, 13.3], [3.98, 6.63, 13.56], [1.33, 6.63, 13.56], [1.33, 9.28, 13.56], [3.98, 9.28, 13.56], [2.65, 5.3, 13.81], [0.0, 7.95, 15.47], [2.65, 5.3, 15.57], [0.0, 7.95, 17.22], [3.98, 6.63, 17.48], [1.33, 6.63, 17.48], [1.33, 9.28, 17.48], [3.98, 9.28, 17.48], [2.65, 5.3, 17.73], [0.0, 7.95, 19.39], [2.65, 5.3, 19.49], [0.0, 7.95, 21.14], [3.98, 6.63, 21.4], [1.33, 6.63, 21.4], [1.33, 9.28, 21.4], [3.98, 9.28, 21.4], [2.65, 5.3, 21.65], [0.0, 7.95, 23.31], [2.65, 5.3, 23.41], [0.0, 7.95, 25.06], [3.98, 6.63, 25.32], [1.33, 6.63, 25.32], [1.33, 9.28, 25.32], [3.98, 9.28, 25.32], [2.66, 5.3, 25.46], [5.27, 7.96, 27.41], [2.7, 5.38, 27.38], [5.29, 7.98, 29.14], [4.1, 6.51, 29.56], [1.42, 6.75, 29.54], [1.18, 9.46, 29.49], [3.87, 9.19, 29.57], [2.52, 5.28, 29.23], [2.43, 4.69, 31.32], [3.95, 2.64, 42.41], [5.23, 4.41, 42.75], [2.67, 4.41, 42.75], [1.3, 4.41, 40.81], [2.62, 2.64, 40.76], [5.27, 2.65, 40.76], [3.95, 2.65, 38.92], [5.31, 4.42, 38.94], [2.58, 4.42, 38.94], [1.29, 4.42, 37.11], [2.64, 2.65, 37.11], [5.26, 2.65, 37.11], [3.94, 2.65, 35.18], [0.04, 4.39, 35.33], [2.53, 4.38, 35.29], [1.22, 4.42, 33.32], [2.5, 2.67, 33.34], [5.32, 2.65, 33.45], [3.52, 2.64, 31.37], [5.13, 4.27, 31.64], [4.02, 4.51, 33.62], [3.95, 6.18, 42.41], [5.23, 7.94, 42.75], [2.67, 7.95, 42.75], [1.3, 7.95, 40.81], [2.62, 6.18, 40.76], [5.27, 6.18, 40.76], [3.95, 6.18, 38.92], [5.31, 7.95, 38.94], [2.58, 7.95, 38.94], [1.29, 7.95, 37.11], [2.64, 6.18, 37.11], [5.26, 6.18, 37.11], [3.95, 6.14, 35.28], [5.27, 7.95, 35.32], [2.63, 7.95, 35.33], [1.34, 7.96, 33.56], [2.58, 6.21, 33.53], [0.06, 6.25, 33.47], [3.96, 6.18, 31.81], [0.03, 7.96, 31.51], [2.68, 7.95, 31.84], [3.95, 9.71, 42.41], [5.23, 0.87, 42.75], [2.67, 0.88, 42.75], [1.3, 0.88, 40.81], [2.62, 9.71, 40.76], [5.27, 9.72, 40.76], [3.95, 9.72, 38.92], [5.31, 0.88, 38.94], [2.58, 0.88, 38.94], [1.29, 0.88, 37.11], [2.64, 9.72, 37.11], [5.26, 9.72, 37.11], [3.95, 9.76, 35.28], [5.34, 0.91, 35.34], [2.53, 0.91, 35.32], [1.24, 0.88, 33.35], [2.59, 9.69, 33.53], [0.06, 9.67, 33.48], [3.96, 9.73, 31.8], [5.12, 1.01, 31.76], [3.96, 0.81, 33.68]], "largest_force_eV_per_A": 0.061}, "notes_on_the_results": {"warnings": ["Alone, the slab of WO₃ carries a field, by which its bare levels were moved 0.13 eV.", "The Fermi level has reached r²SCAN's own conduction band, whose carriers hold it back, so the barriers are less sure. The edges are read just behind the relaxed atoms.", "A negative barrier's size isn't reliable, since the edges were corrected after the charge had settled, and the k-mesh misses the band's extremum. It means that there is little or no barrier, and that the other is about the gap.", "The joined cell has rearranged, moving an atom of H in YH₂ by 2.5 Å, and another search could end elsewhere."]}, "run_times": ["structure search with the learned potential PET-MAD and D3 (159 atoms): 561 s on 16 vCPUs (AMD EPYC).", "r²SCAN+rVV10 potentials and edges of a bulk crystal in our DFT code (8 atoms): 8 s on 16 vCPUs (Intel Xeon).", "HSE06 band edges of a bulk crystal in our DFT code (8 atoms): 5 s on 16 vCPUs (AMD EPYC).", "r²SCAN+rVV10 relaxation of a slab in our DFT code, 3 runs (63 to 159 atoms): 33 to 1,148 s each on 16 vCPUs (AMD EPYC, Intel Xeon).", "r²SCAN+rVV10 single point of a slab in our DFT code, 3 runs (63 to 159 atoms): 37 to 363 s each on 16 vCPUs (AMD EPYC)."]}